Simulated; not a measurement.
{"material": "C2/m ZnV₂O₆(10-1) on R-3c ZnCO₃(10-14)", "family": "junctions of semiconductors and insulators", "design": {"substrate": "ZnCO3", "film": "ZnV2O6", "fit": 1}, "method": "One abrupt interface between two stoichiometric slabs in vacuum, at 0 K, with the film strained to the substrate. Indices are on the axes of each space group's standard setting. Each crystal was relaxed beforehand in r²SCAN+rVV10 in VASP. The learned potential PET-MAD ranked its faces and endings, and with D3 chose the arrangement, and but for magnetic metals and some other magnets set the film's thinning and inner displacements and each slab's far face, which DFT holds as they are. r²SCAN+rVV10 in our DFT code (PAW, 480 eV, dipole correction) relaxed up to 6 Å on each side of the interface, and the same atoms of each slab alone, for up to three pairs of endings. The values are those of the pair with the highest work of separation less the cost of its two cuts, which is the potential's less what the bare slabs gain in DFT. Band edges are those of the unstrained bulk crystals in HSE06, plus any spin–orbit shift from r²SCAN in VASP, lined up by the atoms' potentials in each slab's middle, and followed to the interface along any field there.", "check_against_measurements": {"summary": "The valence offsets were compared with published measurements on 103 pairs, whatever face was measured, and the conduction offsets on 40, many of them derived from measured gaps. They were 0.91 and 0.93 eV off (root mean square). Half of the valence offsets were within 0.38 eV, but 19 missed by over 1 eV, and the worst by 3.9 eV. Sorted afterwards, those with a face that is said to be made neutral by a partly filled plane, or with a warning of a field, did no better than predicting no change, and those with a gap of over 6 eV were about 1.2 eV off. The work and the dipole are unchecked. About a fifth of the library was added after this comparison: most of its magnets, ordered alloys and semimetals, every crystal of over 24 atoms, and those with Pr, Nd or a noble gas.", "properties": {"valence offset": {"bar": "missed, with a mean error in a change of 0.92 eV, against a bar of 0.35 and 1.76 for predicting no change", "least_change_taken_as_resolved": "0.95 eV"}, "conduction offset": {"bar": "missed, with a mean error in a change of 0.70 eV, against a bar of 0.35 and 1.42 for predicting no change", "least_change_taken_as_resolved": "0.95 eV"}}}, "known_limit": "Our DFT code often warns that a k-mesh, which is shifted off Γ, lacks the crystal's symmetry. For 107 bulk crystals with that warning, the HSE06 gaps were within 0.1 eV of VASP's. Its effect on the slabs is untested.", "warnings": ["Nothing tests how far the two crystals would react in time, or whether this interface could be grown. Other faces, endings or oxygen contents can give very different values."], "caution": "Some of these results are doubtful; see the notes after them.", "substrate": {"formula": "ZnCO3", "space_group": "R-3c", "lattice_lengths_A": [4.647, 4.647, 14.826], "face": "(10-14)", "cells_in_the_ending": 1, "outer_planes_before_relaxing": "O₂, Zn₂C₂O₂ at 0.8 Å, O₂ at 1.5 Å, O₂ at 2.7 Å", "on_the_relaxed_bare_face": "each element's outermost atom lies at a depth of 0.0 Å for O, 0.7 Å for C and 0.8 Å for Zn", "hse06_gap_eV": 5.84, "r2scan_rvv10_gap_without_spin_orbit_coupling_eV": 4.38, "spin_orbit_coupling_included": true, "bare_ionisation_energy_eV": 8.38, "bare_electron_affinity_eV": 2.54}, "film": {"formula": "ZnV2O6", "space_group": "C2/m", "lattice_lengths_A": [9.21, 3.495, 6.505], "face": "(10-1)", "cells_in_the_ending": 1, "outer_planes_before_relaxing": "O, O at 0.4 Å, VO at 0.9 Å, ZnV at 1.3 Å", "on_the_relaxed_bare_face": "each element's outermost atom lies at a depth of 0.0 Å for O, 0.8 Å for V and 1.2 Å for Zn", "note": "The lattice lengths are the unstrained crystal's, and the bare levels the strained film's.", "hse06_gap_eV": 3.58, "r2scan_rvv10_gap_without_spin_orbit_coupling_eV": 2.41, "spin_orbit_coupling_included": true, "bare_ionisation_energy_eV": 8.73, "bare_electron_affinity_eV": 5.14}, "fit": "2 cells of ZnV₂O₆(10-1) on 2 of ZnCO₃(10-14), with [010] along [20-2-1], in 67.8 Å² and 248 atoms; the film is strained by +4.3% and +3.5% in the plane and −3.2% along its normal", "values": {"valence_offset_eV": -0.08, "conduction_offset_eV": -2.33, "work_of_separation_J_per_m2": 0.62, "shortest_distance_across_A": 2.04, "interface_dipole_eV": 0.27, "alignment": "between types I and II, as the two valence edges are nearly level"}, "standard_errors": {}, "definitions": {"valence_offset_eV": "The film's valence edge less the substrate's.", "conduction_offset_eV": "The film's conduction edge less the substrate's.", "work_of_separation_J_per_m2": "The energy to part the interface into two relaxed slabs, with the film still strained.", "shortest_distance_across_A": "The shortest distance between an atom of the substrate and one of the film.", "interface_dipole_eV": "How far joining raises the film's levels against the substrate's, from where a common vacuum level puts them."}, "search": ["the learned potential PET-MAD, with D3's dispersion, relaxed 32 placings, and has a work of separation of 0.50 J/m² for this one", "ZnCO₃ ends, before relaxing and in one cell of its face, in O₂, Zn₂C₂O₂ at 0.8 Å, O₂ at 1.5 Å, O₂ at 2.7 Å", "ZnV₂O₆ ends, before relaxing and in one cell of its face, in O, O at 0.4 Å, VO at 0.9 Å, ZnV at 1.3 Å"], "other_endings": [], "bonding": "shortest distance across 2.04 Å (Zn–O, the film's atom first); contacts within 1.17 times their covalent radii and 0.7 Å of both atoms' shortest: Zn–O 1.5 per nm² at 2.04 Å, O–Zn 4.4 per nm² at 2.09–2.13 Å, V–O 2.9 per nm² at 2.25–2.35 Å", "structure": {"cell_A": [[0.0, 7.295, 0.0], [-9.294, 0.0, 0.0], [0.0, 0.0, 50.4]], "symbols": "O O Zn Zn C C O O O O O O Zn Zn C C O O O O O O Zn Zn C C O O O O O O Zn Zn C C O O O O O O Zn Zn C C O O O O O O Zn Zn C C O O O O O O Zn Zn C C O O O O O O Zn Zn C C O O O O O O Zn Zn C C O O O O O O Zn Zn C C O O O O O O Zn Zn C C O O O O O O Zn Zn C C O O O O O O Zn Zn C C O O O O O O Zn Zn C C O O O O O O O V Zn V O O O O O O V Zn V O O O O O O V Zn V O O O O O O V Zn V O O O O O O V Zn V O O O O O O V Zn V O O O O O O V Zn V O O O O O O V Zn V O O O O O O V Zn V O O O O O O V Zn V O O O O O O V Zn V O O O O O O V Zn V O O O", "substrate_atoms": 140, "positions_from_the_learned_potential_A": [[-3.06, 5.05, 7.16], [-1.6, 1.4, 7.16], [-0.05, 0.44, 7.99], [-9.25, 4.08, 7.99], [-2.26, 2.23, 7.82], [-2.39, 5.88, 7.82], [-3.56, 2.25, 7.77], [-1.09, 5.9, 7.77], [-1.66, 3.12, 8.59], [-2.99, 6.77, 8.59], [-0.66, 0.77, 9.91], [-3.99, 4.42, 9.91], [-2.3, 3.42, 10.59], [-2.35, 7.07, 10.6], [-9.29, 5.25, 10.64], [-0.01, 1.61, 10.64], [-1.28, 5.26, 10.6], [-3.37, 1.61, 10.6], [-4.01, 6.08, 11.38], [-0.64, 2.44, 11.38], [-2.97, 3.75, 12.6], [-1.68, 0.1, 12.6], [-0.0, 6.4, 13.35], [-0.0, 2.75, 13.35], [-2.32, 0.92, 13.35], [-2.32, 4.57, 13.35], [-3.61, 0.92, 13.35], [-1.03, 4.57, 13.35], [-1.68, 1.75, 14.11], [-2.97, 5.39, 14.11], [-0.64, 6.71, 15.32], [-4.0, 3.06, 15.32], [-2.32, 2.06, 16.08], [-2.32, 5.71, 16.08], [-0.0, 3.89, 16.08], [-0.0, 0.24, 16.08], [-1.29, 3.89, 16.08], [-3.36, 0.24, 16.08], [-4.0, 4.71, 16.84], [-0.64, 1.06, 16.84], [-2.97, 2.38, 18.05], [-1.68, 6.02, 18.05], [0.0, 5.02, 18.8], [-0.0, 1.37, 18.8], [-2.32, 6.85, 18.8], [-2.32, 3.2, 18.8], [-3.61, 6.85, 18.8], [-1.03, 3.2, 18.8], [-1.68, 0.37, 19.56], [-2.97, 4.02, 19.56], [-0.67, 5.33, 20.8], [-3.98, 1.7, 20.81], [-2.31, 0.68, 21.56], [-2.34, 4.29, 21.58], [-0.01, 2.53, 21.54], [-0.01, 6.16, 21.54], [-1.3, 2.49, 21.58], [-3.36, 6.1, 21.61], [-4.01, 3.3, 22.36], [-0.64, 6.97, 22.3], [-2.96, 0.87, 23.57], [-1.8, 4.36, 23.69], [-4.67, 3.64, 24.43], [-4.66, 0.0, 24.06], [-2.29, 5.35, 24.4], [-2.42, 1.55, 24.54], [-3.6, 5.36, 24.59], [-1.17, 1.76, 24.55], [-1.58, 6.23, 24.89], [-3.23, 2.0, 25.45], [-7.7, 5.05, 7.16], [-6.24, 1.4, 7.16], [-4.7, 0.44, 7.99], [-4.6, 4.08, 7.99], [-6.91, 2.23, 7.82], [-7.04, 5.88, 7.82], [-8.21, 2.25, 7.77], [-5.74, 5.9, 7.77], [-6.31, 3.12, 8.59], [-7.64, 6.77, 8.59], [-5.31, 0.77, 9.91], [-8.63, 4.42, 9.91], [-6.95, 3.42, 10.59], [-6.99, 7.07, 10.6], [-4.64, 5.25, 10.64], [-4.66, 1.61, 10.64], [-5.92, 5.26, 10.6], [-8.02, 1.61, 10.6], [-8.65, 6.08, 11.38], [-5.29, 2.44, 11.38], [-7.62, 3.75, 12.6], [-6.33, 0.1, 12.6], [-4.65, 6.4, 13.35], [-4.65, 2.75, 13.35], [-6.97, 0.92, 13.35], [-6.97, 4.57, 13.35], [-8.26, 0.92, 13.35], [-5.68, 4.57, 13.35], [-6.33, 1.75, 14.11], [-7.62, 5.39, 14.11], [-5.29, 6.71, 15.32], [-8.65, 3.06, 15.32], [-6.97, 2.06, 16.08], [-6.97, 5.71, 16.08], [-4.65, 3.89, 16.08], [-4.65, 0.24, 16.08], [-5.94, 3.89, 16.08], [-8.01, 0.24, 16.08], [-8.65, 4.71, 16.84], [-5.29, 1.06, 16.84], [-7.62, 2.38, 18.05], [-6.33, 6.02, 18.05], [-4.65, 5.02, 18.8], [-4.65, 1.37, 18.8], [-6.97, 6.85, 18.8], [-6.97, 3.2, 18.8], [-8.26, 6.85, 18.8], [-5.68, 3.2, 18.8], [-6.33, 0.37, 19.56], [-7.62, 4.02, 19.56], [-5.27, 5.31, 20.75], [-8.67, 1.72, 20.78], [-7.0, 0.71, 21.49], [-6.97, 4.34, 21.54], [-4.64, 2.52, 21.57], [-4.64, 6.14, 21.5], [-5.92, 2.53, 21.51], [-8.02, 6.16, 21.51], [-8.68, 3.38, 22.27], [-5.29, 7.03, 22.16], [-7.63, 1.1, 23.46], [-6.22, 4.81, 23.47], [-9.29, 3.72, 24.29], [-9.27, 0.03, 24.32], [-6.91, 5.63, 24.17], [-6.93, 1.95, 24.11], [-8.18, 5.57, 24.22], [-5.65, 1.87, 24.14], [-6.29, 6.56, 24.83], [-7.5, 2.91, 24.73], [-6.71, 5.52, 43.24], [-8.55, 3.69, 43.03], [-4.11, 5.53, 42.7], [-8.63, 5.3, 42.56], [-2.57, 2.63, 41.89], [-5.62, 5.5, 42.0], [-1.04, 5.49, 42.47], [-5.72, 3.67, 41.46], [-8.02, 5.4, 41.0], [-3.01, 0.05, 40.4], [-5.32, 5.49, 39.97], [-0.52, 0.07, 39.51], [-5.5, 7.29, 39.49], [-8.37, 5.19, 39.18], [-2.06, 3.75, 38.98], [-7.03, 3.64, 38.89], [-2.22, 5.53, 38.52], [-4.5, 3.66, 38.11], [-8.82, 5.57, 37.38], [-1.81, 3.7, 37.0], [-6.27, 5.46, 36.57], [-1.96, 5.49, 36.5], [-4.89, 3.69, 36.26], [-7.81, 5.56, 36.01], [-3.5, 5.61, 35.94], [-7.96, 3.7, 35.52], [-0.95, 5.49, 35.13], [-5.28, 0.1, 34.4], [-7.56, 5.53, 34.02], [-2.72, 7.28, 33.59], [-7.7, 0.02, 33.53], [-1.35, 5.51, 33.28], [-4.26, 3.74, 33.03], [-9.25, 3.78, 32.96], [-4.41, 5.53, 32.54], [-6.69, 3.66, 32.16], [-1.73, 5.57, 31.42], [-3.98, 3.7, 31.01], [-8.45, 5.41, 30.69], [-4.19, 5.55, 30.51], [-7.06, 3.91, 30.3], [-0.67, 5.55, 30.1], [-5.75, 5.47, 30.01], [-0.97, 3.75, 29.59], [-3.31, 5.51, 29.08], [-7.48, 7.29, 28.6], [-0.44, 5.57, 28.15], [-5.01, 6.97, 27.16], [-0.57, 0.13, 27.67], [-4.06, 5.2, 27.24], [-6.92, 3.31, 26.85], [-2.3, 4.06, 26.98], [-7.16, 5.4, 26.87], [-8.97, 3.68, 26.42], [-6.71, 1.87, 43.24], [-8.55, 0.04, 43.03], [-4.11, 1.89, 42.7], [-8.63, 1.65, 42.56], [-2.57, 6.28, 41.89], [-5.62, 1.86, 42.0], [-1.04, 1.84, 42.47], [-5.72, 0.02, 41.46], [-8.02, 1.75, 41.0], [-3.01, 3.7, 40.4], [-5.32, 1.84, 39.97], [-0.52, 3.71, 39.51], [-5.5, 3.64, 39.49], [-8.37, 1.55, 39.18], [-2.06, 0.11, 38.98], [-7.03, 7.29, 38.89], [-2.22, 1.88, 38.52], [-4.5, 0.01, 38.11], [-8.82, 1.92, 37.38], [-1.81, 0.06, 37.0], [-6.27, 1.81, 36.57], [-1.96, 1.85, 36.5], [-4.89, 0.04, 36.26], [-7.81, 1.92, 36.01], [-3.5, 1.96, 35.94], [-7.96, 0.06, 35.52], [-0.95, 1.84, 35.13], [-5.28, 3.74, 34.4], [-7.56, 1.88, 34.02], [-2.72, 3.63, 33.59], [-7.7, 3.67, 33.53], [-1.35, 1.86, 33.28], [-4.26, 0.09, 33.03], [-9.25, 0.13, 32.96], [-4.41, 1.88, 32.54], [-6.69, 0.01, 32.16], [-1.73, 1.92, 31.42], [-4.03, 0.07, 31.0], [-8.46, 1.99, 30.66], [-4.18, 1.91, 30.5], [-7.08, 0.43, 30.37], [-0.7, 1.93, 30.08], [-5.76, 1.92, 30.07], [-0.8, 0.1, 29.64], [-3.37, 1.87, 29.02], [-7.24, 3.47, 28.47], [-0.61, 1.95, 28.12], [-5.26, 3.84, 26.45], [-0.84, 3.83, 27.65], [-3.74, 1.18, 27.24], [-6.83, 6.99, 27.07], [-2.09, 0.06, 27.11], [-6.67, 1.66, 26.73], [-8.77, 0.14, 26.34]], "relaxed_positions_A": [[-3.06, 5.05, 7.16], [-1.6, 1.4, 7.16], [-0.05, 0.44, 7.99], [-9.25, 4.08, 7.99], [-2.26, 2.23, 7.82], [-2.39, 5.88, 7.82], [-3.56, 2.25, 7.77], [-1.09, 5.9, 7.77], [-1.66, 3.12, 8.59], [-2.99, 6.77, 8.59], [-0.66, 0.77, 9.91], [-3.99, 4.42, 9.91], [-2.3, 3.42, 10.59], [-2.35, 7.07, 10.6], [-9.29, 5.25, 10.64], [-0.01, 1.61, 10.64], [-1.28, 5.26, 10.6], [-3.37, 1.61, 10.6], [-4.01, 6.08, 11.38], [-0.64, 2.44, 11.38], [-2.97, 3.75, 12.6], [-1.68, 0.1, 12.6], [0.0, 6.4, 13.35], [0.0, 2.75, 13.35], [-2.32, 0.92, 13.35], [-2.32, 4.57, 13.35], [-3.61, 0.92, 13.35], [-1.03, 4.57, 13.35], [-1.68, 1.75, 14.11], [-2.97, 5.39, 14.11], [-0.64, 6.71, 15.32], [-4.0, 3.06, 15.32], [-2.32, 2.06, 16.08], [-2.32, 5.71, 16.08], [0.0, 3.89, 16.08], [0.0, 0.24, 16.08], [-1.29, 3.89, 16.08], [-3.36, 0.24, 16.08], [-4.0, 4.71, 16.84], [-0.64, 1.06, 16.84], [-2.97, 2.38, 18.05], [-1.68, 6.02, 18.05], [0.0, 5.02, 18.8], [0.0, 1.37, 18.8], [-2.32, 6.85, 18.8], [-2.32, 3.2, 18.8], [-3.61, 6.85, 18.8], [-1.03, 3.2, 18.8], [-1.68, 0.37, 19.56], [-2.97, 4.02, 19.56], [-0.67, 5.32, 20.79], [-3.99, 1.7, 20.8], [-2.31, 0.68, 21.55], [-2.34, 4.28, 21.58], [-0.01, 2.53, 21.53], [-0.01, 6.15, 21.53], [-1.3, 2.49, 21.58], [-3.36, 6.1, 21.6], [-4.01, 3.3, 22.35], [-0.64, 6.97, 22.29], [-2.96, 0.86, 23.55], [-1.81, 4.35, 23.68], [-4.67, 3.61, 24.43], [-4.65, -0.03, 24.06], [-2.3, 5.33, 24.38], [-2.42, 1.56, 24.51], [-3.61, 5.36, 24.58], [-1.16, 1.76, 24.54], [-1.58, 6.21, 24.87], [-3.23, 2.04, 25.4], [-7.7, 5.05, 7.16], [-6.24, 1.4, 7.16], [-4.7, 0.44, 7.99], [-4.6, 4.08, 7.99], [-6.91, 2.23, 7.82], [-7.04, 5.88, 7.82], [-8.21, 2.25, 7.77], [-5.74, 5.9, 7.77], [-6.31, 3.12, 8.59], [-7.64, 6.77, 8.59], [-5.31, 0.77, 9.91], [-8.63, 4.42, 9.91], [-6.95, 3.42, 10.59], [-6.99, 7.07, 10.6], [-4.64, 5.25, 10.64], [-4.66, 1.61, 10.64], [-5.92, 5.26, 10.6], [-8.02, 1.61, 10.6], [-8.65, 6.08, 11.38], [-5.29, 2.44, 11.38], [-7.62, 3.75, 12.6], [-6.33, 0.1, 12.6], [-4.65, 6.4, 13.35], [-4.65, 2.75, 13.35], [-6.97, 0.92, 13.35], [-6.97, 4.57, 13.35], [-8.26, 0.92, 13.35], [-5.68, 4.57, 13.35], [-6.33, 1.75, 14.11], [-7.62, 5.39, 14.11], [-5.29, 6.71, 15.32], [-8.65, 3.06, 15.32], [-6.97, 2.06, 16.08], [-6.97, 5.71, 16.08], [-4.65, 3.89, 16.08], [-4.65, 0.24, 16.08], [-5.94, 3.89, 16.08], [-8.01, 0.24, 16.08], [-8.65, 4.71, 16.84], [-5.29, 1.06, 16.84], [-7.62, 2.38, 18.05], [-6.33, 6.02, 18.05], [-4.65, 5.02, 18.8], [-4.65, 1.37, 18.8], [-6.97, 6.85, 18.8], [-6.97, 3.2, 18.8], [-8.26, 6.85, 18.8], [-5.68, 3.2, 18.8], [-6.33, 0.37, 19.56], [-7.62, 4.02, 19.56], [-5.27, 5.31, 20.75], [-8.66, 1.72, 20.77], [-7.0, 0.7, 21.49], [-6.96, 4.34, 21.54], [-4.64, 2.51, 21.55], [-4.64, 6.14, 21.49], [-5.93, 2.53, 21.51], [-8.02, 6.16, 21.5], [-8.68, 3.37, 22.26], [-5.29, 7.02, 22.16], [-7.64, 1.08, 23.43], [-6.22, 4.79, 23.45], [-9.29, 3.7, 24.28], [-9.27, 0.02, 24.31], [-6.91, 5.62, 24.15], [-6.93, 1.92, 24.1], [-8.19, 5.56, 24.2], [-5.65, 1.84, 24.13], [-6.3, 6.56, 24.81], [-7.5, 2.88, 24.72], [-6.72, 5.53, 43.23], [-8.56, 3.69, 43.02], [-4.12, 5.54, 42.68], [-8.64, 5.31, 42.55], [-2.58, 2.64, 41.87], [-5.63, 5.51, 41.99], [-1.05, 5.5, 42.46], [-5.73, 3.68, 41.45], [-8.03, 5.41, 40.99], [-3.02, 0.05, 40.39], [-5.32, 5.49, 39.96], [-0.53, 0.07, 39.5], [-5.51, 7.29, 39.48], [-8.38, 5.2, 39.16], [-2.07, 3.76, 38.97], [-7.04, 3.65, 38.88], [-2.23, 5.54, 38.5], [-4.51, 3.67, 38.1], [-8.83, 5.57, 37.37], [-1.82, 3.71, 36.98], [-6.28, 5.46, 36.56], [-1.97, 5.5, 36.49], [-4.9, 3.69, 36.24], [-7.82, 5.57, 36.0], [-3.51, 5.61, 35.92], [-7.96, 3.71, 35.5], [-0.96, 5.49, 35.12], [-5.29, 0.1, 34.39], [-7.57, 5.53, 34.01], [-2.73, 7.29, 33.58], [-7.71, 0.03, 33.51], [-1.36, 5.52, 33.27], [-4.27, 3.75, 33.02], [-9.26, 3.79, 32.95], [-4.42, 5.53, 32.53], [-6.7, 3.67, 32.14], [-1.74, 5.57, 31.41], [-3.99, 3.71, 31.0], [-8.46, 5.44, 30.67], [-4.19, 5.54, 30.49], [-7.07, 3.94, 30.29], [-0.68, 5.57, 30.09], [-5.75, 5.47, 29.98], [-0.97, 3.76, 29.57], [-3.3, 5.53, 29.07], [-7.46, 7.27, 28.6], [-0.46, 5.58, 28.13], [-5.01, 6.98, 27.12], [-0.6, 0.14, 27.65], [-4.05, 5.22, 27.23], [-6.92, 3.31, 26.85], [-2.32, 4.07, 26.96], [-7.15, 5.39, 26.84], [-9.0, 3.69, 26.38], [-6.72, 1.88, 43.23], [-8.56, 0.05, 43.02], [-4.12, 1.89, 42.68], [-8.64, 1.66, 42.55], [-2.58, 6.28, 41.87], [-5.63, 1.86, 41.99], [-1.05, 1.85, 42.46], [-5.73, 0.03, 41.45], [-8.03, 1.76, 40.99], [-3.02, 3.7, 40.39], [-5.32, 1.84, 39.96], [-0.53, 3.72, 39.5], [-5.51, 3.65, 39.48], [-8.38, 1.55, 39.16], [-2.07, 0.11, 38.97], [-7.04, 7.3, 38.88], [-2.23, 1.89, 38.5], [-4.51, 0.02, 38.1], [-8.83, 1.93, 37.37], [-1.82, 0.06, 36.98], [-6.28, 1.82, 36.56], [-1.97, 1.85, 36.49], [-4.9, 0.04, 36.24], [-7.82, 1.92, 36.0], [-3.51, 1.96, 35.92], [-7.96, 0.06, 35.5], [-0.96, 1.84, 35.12], [-5.29, 3.75, 34.39], [-7.57, 1.89, 34.01], [-2.73, 3.64, 33.58], [-7.71, 3.68, 33.51], [-1.36, 1.87, 33.27], [-4.27, 0.1, 33.02], [-9.26, 0.14, 32.95], [-4.42, 1.89, 32.53], [-6.7, 0.02, 32.14], [-1.74, 1.93, 31.41], [-4.04, 0.08, 30.99], [-8.46, 2.0, 30.64], [-4.18, 1.91, 30.48], [-7.09, 0.46, 30.36], [-0.71, 1.94, 30.07], [-5.77, 1.94, 30.05], [-0.81, 0.11, 29.62], [-3.38, 1.87, 28.99], [-7.26, 3.47, 28.46], [-0.62, 1.96, 28.11], [-5.24, 3.82, 26.47], [-0.85, 3.84, 27.63], [-3.76, 1.22, 27.2], [-6.84, 6.98, 27.06], [-2.12, 0.07, 27.07], [-6.69, 1.65, 26.73], [-8.77, 0.13, 26.33]], "largest_force_eV_per_A": 0.109}, "notes_on_the_results": {"warnings": ["The joined cell has rearranged, moving an atom of O in ZnV₂O₆ by 1.2 Å, and another search could end elsewhere."]}, "run_times": ["structure search with the learned potential PET-MAD and D3 (248 atoms): 711 s on 16 vCPUs (Intel Xeon).", "r²SCAN+rVV10 potentials and edges of a bulk crystal in our DFT code, 2 runs (9 to 10 atoms): 5 to 8 s each on 16 vCPUs (AMD EPYC).", "HSE06 band edges of a bulk crystal in our DFT code, 2 runs (9 to 10 atoms): 6 to 9 s each on 16 vCPUs (AMD EPYC).", "r²SCAN+rVV10 relaxation of a slab in our DFT code, 3 runs (108 to 248 atoms): 123 to 910 s each on 16 vCPUs (AMD EPYC, Intel Xeon).", "r²SCAN+rVV10 single point of a slab in our DFT code, 3 runs (108 to 248 atoms): 63 to 218 s each on 16 vCPUs (Intel Xeon)."]}